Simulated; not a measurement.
{"formula": "LiAc4PtO8", "space_group": "Cmmm", "property": "Bader charges", "method": {"name": "r²SCAN, with Bader's analysis of the density", "program": "our DFT code", "known_error": "In our tests on over 100 crystals, our DFT code's and VASP's mean charges of an element differed by 0.01 e in the median, and by about 0.3 e at most, in perchlorates, where our DFT code's match a calculation with all the electrons."}, "notes": ["Sites are numbered by element in the order of the structure's list, and are given only where an element's atoms differ by 0.05 e or more.", "A Bader charge is not an oxidation state: in a salt it's usually smaller, and in an alloy it also counts how the atoms share the space.", "Our own script averages the atoms' charges, and gives any maximum of the density on a bond between two like atoms of a non-metal or metalloid to those atoms.", "The values leave out spin–orbit coupling.", "The remaining notes are on the crystal's structure and ground state.", "With spin–orbit coupling a gap in r²SCAN is usually too narrow, so it needn't be nearer the real one than the gap without.", "The magnetic orders were compared without spin–orbit coupling, which is strong on Pt, and can change which is lowest.", "r²SCAN can choose the wrong magnetic order, or give one to a crystal that really has none."], "caution": "The crystal's structure or ground state is in some doubt; see the notes after the results.", "values": {"mean_charges_e": {"Li": 0.91, "Pt": 0.93, "Ac": 2.23, "O": -1.35}, "charges_of_unlike_sites_e": {"O1": -1.44, "O2": -1.25}, "mean_basin_volumes_Å3": {"Li": 3.9, "Pt": 19.1, "Ac": 21.3, "O": 14.6}}, "structure": {"cell": {"a": 5.857, "b": 13.137, "c": 5.861}, "sites": [["Li", "2a", 0, 0, 0], ["Pt", "2c", 0.5, 0, 0.5], ["Ac", "4i", 0, 0.3524, 0], ["Ac", "4j", 0, 0.1488, 0.5], ["O", "8m", 0.25, 0.25, 0.2482], ["O", "8o", 0.2578, 0, 0.2583]], "relaxed_in": "r²SCAN", "starting_structure": "a guess, made by putting other elements into another crystal's structure, and relaxing or resizing it with learned potentials"}, "ground_state": {"method": "r²SCAN", "program": "our DFT code", "energy_above_hull_meV_per_atom": 0, "magnetic_order": "antiferromagnetic"}, "notes_on_the_results": {"notes": ["The remaining notes are on the crystal's structure and ground state.", "The ground state's band edges weren't searched for again with spin–orbit coupling, so its gap with that may be too wide.", "Without a U, the gap in r²SCAN of a compound with moments on an open d shell can be several times too narrow."]}, "run_times": {"this_property": ["Our DFT code, r²SCAN single point with Bader charges (28 atoms, 150 k-points, spin-polarised): 1.7 min on 16 vCPUs (AMD EPYC)."]}}